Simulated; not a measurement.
{"material": "P2₁/m PbTi₃O₇(001) on P6₃/mmc MoS₂(0001)", "family": "junctions of semiconductors and insulators", "design": {"substrate": "MoS2", "film": "PbTi3O7", "fit": 1}, "method": "One abrupt interface between two stoichiometric slabs in vacuum, at 0 K, with the film strained to the substrate. Indices are on the axes of each space group's standard setting. Each crystal was relaxed beforehand in r²SCAN+rVV10 in VASP. The learned potential PET-MAD ranked its faces and endings, and with D3 chose the arrangement, and but for magnetic metals and some other magnets set the film's thinning and inner displacements and each slab's far face, which DFT holds as they are. r²SCAN+rVV10 in our DFT code (PAW, 480 eV, dipole correction) relaxed up to 6 Å on each side of the interface, and the same atoms of each slab alone, for up to three pairs of endings. The values are those of the pair with the highest work of separation less the cost of its two cuts, which is the potential's less what the bare slabs gain in DFT. Band edges are those of the unstrained bulk crystals in HSE06, plus any spin–orbit shift from r²SCAN in VASP, lined up by the atoms' potentials in each slab's middle, and followed to the interface along any field there.", "check_against_measurements": {"summary": "The valence offsets were compared with published measurements on 103 pairs, whatever face was measured, and the conduction offsets on 40, many of them derived from measured gaps. They were 0.91 and 0.93 eV off (root mean square). Half of the valence offsets were within 0.38 eV, but 19 missed by over 1 eV, and the worst by 3.9 eV. Sorted afterwards, those with a face that is said to be made neutral by a partly filled plane, or with a warning of a field, did no better than predicting no change, and those with a gap of over 6 eV were about 1.2 eV off. The work and the dipole are unchecked. About a fifth of the library was added after this comparison: most of its magnets, ordered alloys and semimetals, every crystal of over 24 atoms, and those with Pr, Nd or a noble gas.", "properties": {"valence offset": {"bar": "missed, with a mean error in a change of 0.92 eV, against a bar of 0.35 and 1.76 for predicting no change", "least_change_taken_as_resolved": "0.95 eV"}, "conduction offset": {"bar": "missed, with a mean error in a change of 0.70 eV, against a bar of 0.35 and 1.42 for predicting no change", "least_change_taken_as_resolved": "0.95 eV"}}}, "warnings": ["Nothing tests how far the two crystals would react in time, or whether this interface could be grown. Other faces, endings or oxygen contents can give very different values."], "substrate": {"formula": "MoS2", "space_group": "P6_3/mmc", "lattice_lengths_A": [3.175, 3.175, 12.402], "face": "(0001)", "cells_in_the_ending": 1, "outer_planes_before_relaxing": "S, Mo at 1.6 Å", "on_the_relaxed_bare_face": "each element's outermost atom lies at a depth of 0.0 Å for S and 1.6 Å for Mo", "hse06_gap_eV": 1.45, "r2scan_rvv10_gap_without_spin_orbit_coupling_eV": 1.01, "spin_orbit_coupling_included": true, "bare_ionisation_energy_eV": 5.73, "bare_electron_affinity_eV": 4.29}, "film": {"formula": "PbTi3O7", "space_group": "P2_1/m", "lattice_lengths_A": [6.585, 3.808, 10.722], "face": "(001)", "cells_in_the_ending": 1, "outer_planes_before_relaxing": "PbO, TiO at 0.9 Å, O at 1.3 Å, O₂ at 2.5 Å", "on_the_relaxed_bare_face": "each element's outermost atom lies at a depth of 0.0 Å for O, 0.2 Å for Pb and 1.2 Å for Ti", "note": "The lattice lengths are the unstrained crystal's, and the bare levels the strained film's.", "hse06_gap_eV": 3.29, "r2scan_rvv10_gap_without_spin_orbit_coupling_eV": 2.32, "spin_orbit_coupling_included": true, "bare_ionisation_energy_eV": 6.18, "bare_electron_affinity_eV": 2.89}, "fit": "3 cells of PbTi₃O₇(001) on 8 of MoS₂(0001), with [100] along [11-20], in 69.8 Å² and 228 atoms; the film is strained by −3.6% and −3.7% in the plane and +3.6% along its normal", "values": {"valence_offset_eV": -0.63, "conduction_offset_eV": 1.21, "work_of_separation_J_per_m2": 0.31, "shortest_distance_across_A": 3.09, "interface_dipole_eV": -0.18, "alignment": "straddling (type I), with the lower conduction edge in MoS₂ and the higher valence edge in MoS₂"}, "standard_errors": {"valence_offset_eV": 0.39, "conduction_offset_eV": 0.39, "interface_dipole_eV": 0.14, "shortest_distance_across_A": 0.15}, "definitions": {"valence_offset_eV": "The film's valence edge less the substrate's.", "conduction_offset_eV": "The film's conduction edge less the substrate's.", "work_of_separation_J_per_m2": "The energy to part the interface into two relaxed slabs, with the film still strained.", "shortest_distance_across_A": "The shortest distance between an atom of the substrate and one of the film.", "interface_dipole_eV": "How far joining raises the film's levels against the substrate's, from where a common vacuum level puts them.", "standard_errors": "Rough allowances for tied endings, a field in a slab, charge in r²SCAN's bands or a semimetal's gap on the k-mesh. They aren't statistical, and leave out the method's own error."}, "search": ["the learned potential PET-MAD, with D3's dispersion, relaxed 32 placings of 2 pairs of endings, and has a work of separation of 0.40 J/m² for this one", "MoS₂ ends, before relaxing and in one cell of its face, in S, Mo at 1.6 Å", "PbTi₃O₇ ends, before relaxing and in one cell of its face, in PbO, TiO at 0.9 Å, O at 1.3 Å, O₂ at 2.5 Å"], "other_endings": ["in the same DFT with PbTi₃O₇ ending in O, TiO at 0.8 Å, O at 1.0 Å, Ti at 1.6 Å, which ranks 0.00 J/m² behind: valence offset −1.41 eV, conduction offset +0.43 eV, dipole +0.09 eV and work of separation 0.30 J/m², with a bare ionisation energy of 7.24 eV for PbTi₃O₇ and O–S nearest across (its joined cell's furthest atom, of O, moved 0.49 Å)", "another pair of endings ties with the first, in this ranking or in the potential's alone, so its values could have come first"], "bonding": "shortest distance across 3.09 Å (O–S, the film's atom first); contacts within 1.17 times their covalent radii and 0.7 Å of both atoms' shortest: none", "structure": {"cell_A": [[6.35, 0.0, 0.0], [0.0, 10.998, 0.0], [0.0, 0.0, 60.48]], "symbols": "S Mo S S Mo S S Mo S S Mo S S Mo S S Mo S S Mo S S Mo S S Mo S S Mo S S Mo S S Mo S S Mo S S Mo S S Mo S S Mo S S Mo S S Mo S S Mo S S Mo S S Mo S S Mo S S Mo S S Mo S S Mo S S Mo S S Mo S S Mo S S Mo S S Mo S S Mo S S Mo S O Ti O O Ti O O Ti O O Ti O O Pb Ti O O O O Ti Pb O O Ti O O Ti O O Ti O O Ti O O Pb Ti O O O O Ti Pb O O Ti O O Ti O O Ti O O Ti O O Pb Ti O O O O Ti Pb O O Ti O O Ti O O Ti O O Ti O O Pb Ti O O O O Ti Pb O O Ti O O Ti O O Ti O O Ti O O Pb Ti O O O O Ti Pb O O Ti O O Ti O O Ti O O Ti O O Pb Ti O O O O Ti Pb O", "substrate_atoms": 96, "positions_from_the_learned_potential_A": [[1.59, 0.92, 7.5], [6.35, 1.83, 9.05], [1.59, 0.92, 10.61], [-0.0, 1.83, 13.66], [1.59, 0.92, 15.21], [-0.0, 1.83, 16.77], [1.59, 0.92, 19.86], [-0.0, 1.83, 21.41], [1.59, 0.92, 22.97], [0.01, 1.82, 26.0], [1.61, 0.91, 27.55], [0.01, 1.83, 29.09], [4.76, 0.92, 7.5], [3.17, 1.83, 9.05], [4.76, 0.92, 10.61], [3.17, 1.83, 13.66], [4.76, 0.92, 15.21], [3.17, 1.83, 16.77], [4.76, 0.92, 19.86], [3.17, 1.83, 21.41], [4.76, 0.92, 22.97], [3.19, 1.83, 25.99], [4.77, 0.92, 27.55], [3.19, 1.84, 29.11], [3.17, 3.67, 7.5], [1.59, 4.58, 9.05], [3.17, 3.67, 10.61], [1.59, 4.58, 13.66], [3.17, 3.67, 15.21], [1.59, 4.58, 16.77], [3.17, 3.67, 19.86], [1.59, 4.58, 21.41], [3.17, 3.67, 22.97], [1.61, 4.58, 25.99], [3.19, 3.66, 27.55], [1.61, 4.57, 29.1], [1.59, 6.42, 7.5], [6.35, 7.33, 9.05], [1.59, 6.42, 10.61], [-0.0, 7.33, 13.66], [1.59, 6.42, 15.21], [-0.0, 7.33, 16.77], [1.59, 6.42, 19.86], [-0.0, 7.33, 21.41], [1.59, 6.42, 22.97], [0.01, 7.33, 26.0], [1.61, 6.41, 27.55], [0.01, 7.33, 29.09], [6.35, 3.67, 7.5], [4.76, 4.58, 9.05], [6.35, 3.67, 10.61], [4.76, 4.58, 13.66], [6.35, 3.67, 15.21], [4.76, 4.58, 16.77], [6.35, 3.67, 19.86], [4.76, 4.58, 21.41], [6.35, 3.67, 22.97], [4.77, 4.58, 25.99], [0.02, 3.66, 27.54], [4.78, 4.58, 29.11], [4.76, 6.42, 7.5], [3.17, 7.33, 9.05], [4.76, 6.42, 10.61], [3.17, 7.33, 13.66], [4.76, 6.42, 15.21], [3.17, 7.33, 16.77], [4.76, 6.42, 19.86], [3.17, 7.33, 21.41], [4.76, 6.42, 22.97], [3.19, 7.33, 26.0], [4.77, 6.41, 27.55], [3.19, 7.33, 29.11], [3.17, 9.17, 7.5], [1.59, 10.08, 9.05], [3.17, 9.17, 10.61], [1.59, 10.08, 13.66], [3.17, 9.16, 15.21], [1.59, 10.08, 16.77], [3.17, 9.16, 19.86], [1.59, 10.08, 21.41], [3.17, 9.16, 22.97], [1.6, 10.08, 26.0], [3.18, 9.16, 27.56], [1.6, 10.08, 29.12], [6.35, 9.17, 7.5], [4.76, 10.08, 9.05], [6.35, 9.17, 10.61], [4.76, 10.08, 13.66], [-0.0, 9.16, 15.21], [4.76, 10.08, 16.77], [-0.0, 9.16, 19.86], [4.76, 10.08, 21.41], [-0.0, 9.16, 22.97], [4.77, 10.08, 26.0], [0.01, 9.16, 27.55], [4.76, 10.08, 29.1], [5.6, 0.92, 52.98], [3.99, 0.92, 52.18], [2.13, 0.92, 52.63], [3.87, 2.75, 51.74], [0.63, 0.92, 51.7], [0.4, 2.75, 51.04], [4.94, 0.92, 50.45], [4.79, 2.75, 49.94], [1.36, 0.92, 49.66], [3.26, 2.75, 49.13], [1.37, 2.75, 49.06], [5.83, 2.76, 48.37], [1.67, 2.75, 47.22], [3.34, 0.92, 46.94], [6.19, 2.77, 46.42], [0.08, 0.92, 46.07], [4.45, 2.73, 45.84], [2.55, 0.93, 44.72], [0.57, 2.75, 44.49], [0.81, 0.9, 44.14], [3.66, 2.75, 43.62], [5.33, 0.91, 43.34], [1.23, 0.92, 42.17], [5.65, 0.94, 41.53], [3.78, 0.95, 41.21], [5.71, 2.77, 41.05], [2.2, 0.89, 40.5], [1.94, 2.74, 39.97], [0.17, 0.93, 39.59], [6.27, 2.78, 39.06], [2.76, 0.9, 38.51], [4.69, 2.71, 38.35], [2.81, 2.73, 38.03], [0.86, 2.74, 37.39], [3.12, 2.78, 36.25], [4.68, 0.92, 35.53], [1.27, 2.73, 35.48], [1.55, 0.9, 35.15], [5.95, 2.7, 34.61], [4.11, 0.85, 33.12], [2.22, 2.74, 33.72], [2.26, 0.91, 33.25], [5.61, 2.74, 32.25], [1.02, 0.98, 32.0], [5.6, 4.59, 52.98], [3.99, 4.59, 52.18], [2.13, 4.58, 52.63], [3.87, 6.42, 51.74], [0.63, 4.59, 51.7], [0.4, 6.42, 51.04], [4.94, 4.59, 50.45], [4.79, 6.42, 49.94], [1.36, 4.59, 49.66], [3.26, 6.42, 49.13], [1.37, 6.42, 49.06], [5.83, 6.42, 48.37], [1.67, 6.42, 47.22], [3.34, 4.59, 46.94], [6.19, 6.43, 46.42], [0.08, 4.58, 46.07], [4.45, 6.4, 45.84], [2.55, 4.6, 44.72], [0.57, 6.42, 44.49], [0.81, 4.57, 44.14], [3.66, 6.41, 43.62], [5.33, 4.58, 43.34], [1.23, 4.58, 42.17], [5.65, 4.61, 41.53], [3.78, 4.62, 41.21], [5.71, 6.43, 41.05], [2.2, 4.56, 40.5], [1.94, 6.4, 39.97], [0.17, 4.6, 39.59], [6.27, 6.44, 39.06], [2.76, 4.57, 38.51], [4.69, 6.38, 38.35], [2.81, 6.39, 38.03], [0.86, 6.43, 37.39], [3.12, 6.37, 36.25], [4.74, 4.57, 35.5], [1.28, 6.42, 35.48], [1.45, 4.57, 35.15], [5.95, 6.44, 34.62], [4.1, 4.58, 33.14], [2.21, 6.4, 33.72], [2.23, 4.57, 33.29], [5.6, 6.41, 32.26], [0.92, 4.57, 32.1], [5.6, 8.25, 52.98], [3.99, 8.25, 52.18], [2.13, 8.25, 52.63], [3.87, 10.09, 51.74], [0.63, 8.25, 51.7], [0.4, 10.09, 51.04], [4.94, 8.25, 50.45], [4.79, 10.09, 49.94], [1.36, 8.25, 49.66], [3.26, 10.09, 49.13], [1.37, 10.08, 49.06], [5.83, 10.09, 48.37], [1.67, 10.08, 47.22], [3.34, 8.26, 46.94], [6.19, 10.1, 46.42], [0.08, 8.25, 46.07], [4.45, 10.06, 45.84], [2.55, 8.26, 44.72], [0.57, 10.08, 44.49], [0.81, 8.24, 44.14], [3.66, 10.08, 43.62], [5.33, 8.25, 43.34], [1.23, 8.25, 42.17], [5.65, 8.27, 41.53], [3.78, 8.28, 41.21], [5.71, 10.1, 41.05], [2.2, 8.22, 40.5], [1.94, 10.07, 39.97], [0.17, 8.26, 39.59], [6.27, 10.11, 39.06], [2.76, 8.23, 38.51], [4.69, 10.04, 38.35], [2.81, 10.06, 38.03], [0.87, 10.08, 37.4], [3.12, 10.07, 36.24], [4.69, 8.23, 35.55], [1.27, 10.07, 35.48], [1.54, 8.25, 35.15], [5.92, 10.07, 34.71], [4.11, 8.29, 33.14], [2.06, 10.07, 33.65], [2.26, 8.23, 33.25], [5.72, 10.07, 32.33], [1.03, 8.17, 31.99]], "relaxed_positions_A": [[1.59, 0.92, 7.5], [6.35, 1.83, 9.05], [1.59, 0.92, 10.61], [0.0, 1.83, 13.66], [1.59, 0.92, 15.21], [0.0, 1.83, 16.77], [1.59, 0.92, 19.86], [0.0, 1.83, 21.41], [1.59, 0.92, 22.97], [0.01, 1.83, 26.03], [1.6, 0.91, 27.59], [0.01, 1.83, 29.13], [4.76, 0.92, 7.5], [3.17, 1.83, 9.05], [4.76, 0.92, 10.61], [3.17, 1.83, 13.66], [4.76, 0.92, 15.21], [3.17, 1.83, 16.77], [4.76, 0.92, 19.86], [3.17, 1.83, 21.41], [4.76, 0.92, 22.97], [3.18, 1.83, 26.04], [4.77, 0.92, 27.59], [3.18, 1.83, 29.16], [3.17, 3.67, 7.5], [1.59, 4.58, 9.05], [3.17, 3.67, 10.61], [1.59, 4.58, 13.66], [3.17, 3.67, 15.21], [1.59, 4.58, 16.77], [3.17, 3.67, 19.86], [1.59, 4.58, 21.41], [3.17, 3.67, 22.97], [1.6, 4.58, 26.03], [3.18, 3.66, 27.59], [1.6, 4.58, 29.14], [1.59, 6.42, 7.5], [6.35, 7.33, 9.05], [1.59, 6.42, 10.61], [0.0, 7.33, 13.66], [1.59, 6.42, 15.21], [0.0, 7.33, 16.77], [1.59, 6.42, 19.86], [0.0, 7.33, 21.41], [1.59, 6.42, 22.97], [0.01, 7.33, 26.03], [1.6, 6.41, 27.59], [0.01, 7.33, 29.13], [6.35, 3.67, 7.5], [4.76, 4.58, 9.05], [6.35, 3.67, 10.61], [4.76, 4.58, 13.66], [6.35, 3.67, 15.21], [4.76, 4.58, 16.77], [6.35, 3.67, 19.86], [4.76, 4.58, 21.41], [6.35, 3.67, 22.97], [4.77, 4.58, 26.04], [0.02, 3.67, 27.59], [4.77, 4.58, 29.15], [4.76, 6.42, 7.5], [3.17, 7.33, 9.05], [4.76, 6.42, 10.61], [3.17, 7.33, 13.66], [4.76, 6.42, 15.21], [3.17, 7.33, 16.77], [4.76, 6.42, 19.86], [3.17, 7.33, 21.41], [4.76, 6.42, 22.97], [3.18, 7.33, 26.04], [4.77, 6.42, 27.59], [3.19, 7.33, 29.16], [3.17, 9.17, 7.5], [1.59, 10.08, 9.05], [3.17, 9.17, 10.61], [1.59, 10.08, 13.66], [3.17, 9.16, 15.21], [1.59, 10.08, 16.77], [3.17, 9.16, 19.86], [1.59, 10.08, 21.41], [3.17, 9.16, 22.97], [1.59, 10.08, 26.04], [3.18, 9.16, 27.59], [1.59, 10.08, 29.16], [6.35, 9.17, 7.5], [4.76, 10.08, 9.05], [6.35, 9.17, 10.61], [4.76, 10.08, 13.66], [0.0, 9.16, 15.21], [4.76, 10.08, 16.77], [0.0, 9.16, 19.86], [4.76, 10.08, 21.41], [0.0, 9.16, 22.97], [4.77, 10.08, 26.04], [0.01, 9.16, 27.59], [4.76, 10.08, 29.14], [5.58, 0.92, 53.01], [3.97, 0.92, 52.21], [2.11, 0.92, 52.66], [3.85, 2.75, 51.77], [0.61, 0.92, 51.72], [0.38, 2.75, 51.06], [4.92, 0.92, 50.48], [4.77, 2.75, 49.97], [1.34, 0.92, 49.68], [3.24, 2.75, 49.16], [1.35, 2.75, 49.09], [5.81, 2.76, 48.4], [1.65, 2.75, 47.25], [3.32, 0.92, 46.97], [6.17, 2.77, 46.45], [0.06, 0.92, 46.1], [4.43, 2.73, 45.86], [2.53, 0.93, 44.75], [0.55, 2.75, 44.51], [0.79, 0.9, 44.17], [3.64, 2.75, 43.65], [5.31, 0.91, 43.37], [1.21, 0.92, 42.2], [5.63, 0.94, 41.56], [3.76, 0.95, 41.23], [5.68, 2.77, 41.08], [2.18, 0.89, 40.52], [1.92, 2.74, 40.0], [0.15, 0.93, 39.62], [6.25, 2.77, 39.09], [2.74, 0.9, 38.54], [4.67, 2.71, 38.38], [2.79, 2.73, 38.06], [0.85, 2.73, 37.41], [3.11, 2.79, 36.27], [4.69, 0.92, 35.6], [1.29, 2.73, 35.5], [1.54, 0.9, 35.17], [5.96, 2.69, 34.62], [4.12, 0.83, 33.16], [2.26, 2.75, 33.77], [2.26, 0.92, 33.27], [5.58, 2.74, 32.3], [1.03, 1.03, 32.03], [5.58, 4.58, 53.01], [3.97, 4.59, 52.21], [2.11, 4.58, 52.66], [3.85, 6.42, 51.77], [0.61, 4.59, 51.72], [0.38, 6.42, 51.06], [4.92, 4.59, 50.48], [4.77, 6.42, 49.97], [1.34, 4.59, 49.68], [3.24, 6.42, 49.16], [1.35, 6.42, 49.09], [5.81, 6.42, 48.4], [1.65, 6.41, 47.25], [3.32, 4.59, 46.97], [6.17, 6.43, 46.45], [0.06, 4.58, 46.1], [4.43, 6.39, 45.86], [2.53, 4.6, 44.75], [0.55, 6.42, 44.51], [0.79, 4.57, 44.17], [3.64, 6.41, 43.65], [5.31, 4.58, 43.37], [1.21, 4.58, 42.2], [5.63, 4.61, 41.56], [3.76, 4.61, 41.23], [5.68, 6.43, 41.08], [2.18, 4.56, 40.52], [1.92, 6.4, 40.0], [0.15, 4.6, 39.62], [6.25, 6.44, 39.09], [2.74, 4.57, 38.54], [4.67, 6.38, 38.38], [2.79, 6.39, 38.06], [0.85, 6.43, 37.41], [3.11, 6.35, 36.27], [4.76, 4.57, 35.55], [1.29, 6.42, 35.5], [1.41, 4.57, 35.15], [5.96, 6.45, 34.61], [4.12, 4.57, 33.18], [2.26, 6.4, 33.77], [2.24, 4.57, 33.32], [5.58, 6.4, 32.3], [0.91, 4.57, 32.15], [5.58, 8.25, 53.01], [3.97, 8.25, 52.21], [2.11, 8.25, 52.66], [3.85, 10.08, 51.77], [0.61, 8.25, 51.72], [0.38, 10.08, 51.06], [4.92, 8.25, 50.48], [4.77, 10.09, 49.97], [1.34, 8.25, 49.68], [3.24, 10.08, 49.16], [1.35, 10.08, 49.09], [5.81, 10.09, 48.4], [1.65, 10.08, 47.25], [3.32, 8.26, 46.97], [6.17, 10.1, 46.45], [0.06, 8.25, 46.1], [4.43, 10.06, 45.86], [2.53, 8.26, 44.75], [0.55, 10.08, 44.51], [0.79, 8.24, 44.17], [3.64, 10.08, 43.65], [5.31, 8.25, 43.37], [1.21, 8.25, 42.2], [5.63, 8.27, 41.56], [3.76, 8.28, 41.23], [5.68, 10.1, 41.08], [2.18, 8.22, 40.52], [1.92, 10.07, 40.0], [0.15, 8.26, 39.62], [6.25, 10.11, 39.09], [2.74, 8.23, 38.54], [4.67, 10.04, 38.38], [2.79, 10.06, 38.06], [0.86, 10.08, 37.42], [3.11, 10.06, 36.25], [4.7, 8.22, 35.61], [1.28, 10.07, 35.51], [1.52, 8.25, 35.16], [5.91, 10.07, 34.75], [4.12, 8.31, 33.17], [2.03, 10.07, 33.64], [2.26, 8.23, 33.27], [5.7, 10.07, 32.41], [1.04, 8.12, 32.02]], "largest_force_eV_per_A": 0.057}, "notes_on_the_results": {"warnings": ["In the slab of PbTi₃O₇, the elements' potentials have shifted from the bulk's by amounts that differ by 0.32 eV, and their mean places its edges."]}, "run_times": ["structure search with the learned potential PET-MAD and D3 (228 atoms): 487 s on 16 vCPUs (Intel Xeon).", "r²SCAN+rVV10 potentials and edges of a bulk crystal in our DFT code, 2 runs (6 to 22 atoms): 5 to 18 s each on 16 vCPUs (AMD EPYC, Intel Xeon).", "HSE06 band edges of a bulk crystal in our DFT code (6 atoms): 6 s on 16 vCPUs (AMD EPYC).", "HSE06 band edges of a bulk crystal in our DFT code (22 atoms): 10 s on 60 vCPUs (AMD EPYC).", "r²SCAN+rVV10 relaxation of a slab in our DFT code, 5 runs (96 to 228 atoms): 69 to 2,055 s each on 16 vCPUs (Intel Xeon).", "r²SCAN+rVV10 single point of a slab in our DFT code, 5 runs (96 to 228 atoms): 85 to 648 s each on 16 vCPUs (Intel Xeon)."]}